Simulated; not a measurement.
{"property": "local vibrational modes of a defect", "host": "α-quartz SiO₂", "formula": "SiO2", "defect": "an interstitial F paired with an interstitial H", "symbol": "F_i–H_i", "charge": "0", "space_group_of_the_host": "P3_221", "series": ["Local modes of an interstitial H paired with another defect, in α-quartz SiO₂", "Local modes of F_i–H_i in α-quartz SiO₂, by charge", "Local modes of F_i–H_i(0) across hosts"], "method": "Every value is calculated by DFT, and not measured, in the plane-wave PAW program VASP 6.6.1, and is in the meta-GGA r²SCAN unless it's under another method's name. The cell has 144 sites, on the lattice of r²SCAN in our DFT code, with one mean-value k-point, a cutoff of 500 eV and the PAW files F_GW_new, H_GW, O_GW_new and Si. Each run began with a rough one in PBEsol. The form and spin that it starts from were the lowest at this charge in HSE06, in a search of many sites, shapes and spins in our DFT code, on an earlier build, in which this charge is stable for some Fermi levels. That leaves out states whose carrier spreads into the host's bands. Such a search misses a lower form in about 4% of cases. r²SCAN relaxed that start, and moved each light atom (H#2 and F#1) by ±0.02 Å along three axes. The other force constants began as the perfect supercell's in r²SCAN, with guessed springs for new bonds. Those that a local mode needs were then calculated, by further moves along it, until at least 95% of it lay along calculated moves. That analysis is by our own code. To compare methods, r²SCAN, the screened hybrid HSE06 and the GGAs PBEsol and RPBE were each set to relax the defect in a cell of 72 sites with one k-point, and to move it there along the highest of those modes, up to three (only the highest of a degenerate set), allowing for a small change in their shape. All keep that one lattice. Each method's own would change its values. A stretch's anharmonic levels solve Schrödinger's equation on r²SCAN's curve along that mode alone. That leaves out its coupling to bends, rotation and the neighbours' own motion, which matters most for H between two atoms or in a strong hydrogen bond. There is no dispersion term, spin–orbit coupling, temperature or zero-point expansion of the lattice.", "lab_check": "For modes of H, r²SCAN passed a check against 43 measured lines, mostly stretches, in Si, Ge, III–V and II–VI compounds and oxides. Taking the anharmonic fundamental where one is given, it was 3.3% off on average and 12% at worst, and its changes between defects in one host were 15% off, with the right sign in all 61 that were over 3%. Ten of those stretches have only a harmonic value, which was 5% too high on average. With the same anharmonic shifts, HSE06 was about 4% off (mostly too high), PBEsol 6% (mostly too low) and RPBE 3%. For modes of heavier atoms, r²SCAN passed a check against 45 measured lines in semiconductors, with none in an oxide. It found no mode for one. Its harmonic values of the rest were 2.0% off on average and 9% at worst, and its changes between defects in one host were 8% off, with the right sign in 269 of the 270 that were over 3%. HSE06 was about 2% off, and PBEsol and RPBE 3 to 4% too low. Over both H and heavier atoms, 45 isotope shifts were 4.6% off. Most of the measured lines were read in abstracts, reviews and tables, and no mode in a gap of the host's bands was among them.", "known_error": "Most defects' modes in such crystals differ by under 3% between this cell and a smaller one. But among those for which the smaller was given up, as here, they differed by up to 15%, and no cell larger than this one was tried. Harder PAW files at 950 eV changed 115 defects' modes by 0.5% on average and 7% at most. Moving every atom changed three defects' by at most 0.2%. A mode near a band's edge can count as local in one cell and not in another, and one can be missed if it's weakly localised, above all in a gap, or if it lies mostly on a displaced neighbour. Under 1,000 cm⁻¹ HSE06's values, which come from its forces, are now and then rough. ", "definitions": "A local mode here lies outside the perfect crystal's phonon bands (over 1% above their top, or in a gap and 2.5% clear of them), and has at least 30% of its kinetic energy on the light atoms and their neighbours. The defect's other atoms may have modes of their own, which are given apart, and only where they were calculated and lie over 2% above the bands. The point group is that of the atoms within about 3 Å of the defect, to 0.05 Å. Modes that it makes degenerate are given as one, at their mean, since the cell's shape and its k-points can split them, and can lower the point group too. Wavenumbers are harmonic unless they're called anharmonic, and are for each element's commonest isotope. Whether a mode shows in infrared absorption or Raman scattering isn't calculated. A light atom's force constants and own wavenumbers are with every other atom held, along its three principal axes, and aren't lines of a spectrum. Its quartiles are those of the wavenumbers among which its kinetic energy along that axis is shared once all atoms move. Inside the host's bands these are rough, since they rest mostly on the perfect crystal's force constants, and are no sharp lines. A small v is a vacancy.", "notes": ["A smaller cell, of 72 sites, was tried first and given up. A light atom's bond came out 1.0% off the search's.", "HSE06 has no value for a mode that may mix strongly with others in that method, or that it found unstable.", "PBEsol has no value for a mode that may mix strongly with others in that method, or that it found unstable.", "RPBE has no value for a mode that may mix strongly with others in that method, or that it found unstable."], "structure_in_r²SCAN": {"shape": "One F lies between the sites, with 1 Si at 1.60 Å. One H lies between the sites, with 1 O at 0.97 Å. Those two atoms are 4.42 Å apart. Of the host's other atoms, these have drawn apart: O–Si from 1.61 to 2.39 Å.", "point_group": "C1", "atoms_Å": {"F#1": "0.000 0.000 0.000", "H#2": "0.570 3.920 -1.963", "O#3": "-0.311 3.570 -1.761", "Si#4": "-0.058 1.423 -0.734", "O#5": "-1.444 1.948 -0.147", "O#6": "2.287 5.062 -2.148", "Si#7": "-1.493 4.030 -2.802"}, "largest_force_left_eV/Å": 0.006}, "electrons_in_r²SCAN": {"net_spin_μB": 0, "least_gap_within_one_spin_at_the_k_point_eV": 6.88, "energies_of_other_net_spins_above_it_unrelaxed_with_72_sites_and_one_k_point_eV": {"2 μB": 7.13}}, "top_of_the_host's_phonon_bands_in_r²SCAN": "1226 cm⁻¹, from the force constants of a perfect cell of 144 sites. Those lack the long-range field of the longest longitudinal optical waves, which may lie higher, or in a gap. Without that field a gap among the optical bands can also close, and a mode in it then isn't listed.", "local_modes": [{"r²SCAN_wavenumber_cm⁻¹": 3670, "degeneracy": 1, "lies": "199% above the host's phonon bands", "motion": "It mainly stretches O#3–H#2.", "shares_of_its_kinetic_energy": {"H#2": 0.94, "O#3": 0.06}, "moves_for_a_longest_of_1": {"H#2": "0.92 0.34 -0.19", "O#3": "-0.06 -0.02 0.01"}, "changes_of_bonds_with_those_moves": {"H#2–O#3": 1.06}, "direction_of_H#2's_move": "79° from the c axis", "isotopes_in_r²SCAN": [{"change": "D in place of H at H#2", "wavenumber_cm⁻¹": 2673, "shift_cm⁻¹": -997.7, "ratio_of_H's_to_D's": 1.373}, {"change": "¹⁸O in place of ¹⁶O at O#3", "wavenumber_cm⁻¹": 3659, "shift_cm⁻¹": -12.0}], "anharmonic_in_r²SCAN": {"fundamental_cm⁻¹": 3488, "change_from_the_harmonic_%": -5.0, "first_overtone_cm⁻¹": 6783, "fundamental_with_D_cm⁻¹": 2577, "ratio_of_H's_to_D's": 1.353, "change_in_O#3–H#2_in_Å_and_energy_in_eV": ["-0.250 2.927", "-0.125 0.505", "0.000 0.000", "0.125 0.277", "0.250 0.844", "0.376 1.462", "0.501 2.018"]}, "by_method_with_72_sites_and_one_k_point_cm⁻¹": {"r²SCAN": 3639, "HSE06": 3691, "PBEsol": 3381, "RPBE": 3556}, "methods'_range_as_%_of_their_mean": 8.7}, {"r²SCAN_wavenumber_cm⁻¹": 1015, "degeneracy": 1, "lies": "in the gap between the host's phonon bands, from 861 to 1062 cm⁻¹", "motion": "H#2 moves across its bond to O#3: a bend, or wag.", "shares_of_its_kinetic_energy": {"H#2": 0.81, "O#3": 0.05, "Si#7": 0.04}, "moves_for_a_longest_of_1": {"H#2": "-0.41 0.57 -0.71", "O#3": "-0.02 -0.04 0.04"}, "direction_of_H#2's_move": "45° from the c axis", "isotopes_in_r²SCAN": [{"change": "D in place of H at H#2", "no_value": "It then mixes with other modes, or no longer counts as local."}], "note": "In a cell of 72 sites with one k-point it changed its shape, or by over 6%, so its value is less sure, and the methods aren't compared on it."}, {"r²SCAN_wavenumber_cm⁻¹": 914, "degeneracy": 1, "lies": "in the gap between the host's phonon bands, from 861 to 1062 cm⁻¹", "motion": "It's mostly a motion of other atoms, with under a tenth of its kinetic energy on H#2 and F#1.", "shares_of_its_kinetic_energy": {"O#3": 0.38, "Si#7": 0.3, "Si#4": 0.11, "F#1": 0.07}, "moves_for_a_longest_of_1": {"F#1": "0.01 -0.35 0.18", "H#2": "-0.42 -0.35 -0.14", "O#3": "-0.76 0.27 -0.60", "Si#4": "0.09 0.35 -0.18", "O#5": "0.06 -0.04 -0.04", "Si#7": "0.51 -0.17 0.41"}, "changes_of_bonds_with_those_moves": {"F#1–Si#4": 0.79}, "by_method_with_72_sites_and_one_k_point_cm⁻¹": {"r²SCAN": 893, "HSE06": 900, "RPBE": 868}, "methods'_range_as_%_of_their_mean": 3.6}], "light_atoms_in_r²SCAN": [{"atom": "H#2", "neighbours_Å": {"O#3": 0.969}, "nearest_N_O_or_F_that_it_faces": "O#6, at 2.07 Å from it and 3.02 Å from O#3, with an angle of 166° at the H", "principal_axes": [{"axis": "-0.92 -0.34 0.19", "force_constant_eV/Å²": 47.0, "own_wavenumber_cm⁻¹": 3563, "quartiles_cm⁻¹": [3670, 3670, 3670]}, {"axis": "-0.37 0.60 -0.71", "force_constant_eV/Å²": 3.46, "own_wavenumber_cm⁻¹": 966, "quartiles_cm⁻¹": [1020, 1020, 1020]}, {"axis": "-0.13 0.72 0.68", "force_constant_eV/Å²": 0.78, "own_wavenumber_cm⁻¹": 459, "quartiles_cm⁻¹": [410, 470, 480]}], "harmonic_zero_point_energy_saved_by_D_meV": 88}, {"atom": "F#1", "neighbours_Å": {"Si#4": 1.602}, "principal_axes": [{"axis": "-0.04 0.89 -0.46", "force_constant_eV/Å²": 34.7, "own_wavenumber_cm⁻¹": 705, "quartiles_cm⁻¹": [410, 820, 860]}, {"axis": "0.76 0.33 0.57", "force_constant_eV/Å²": 5.78, "own_wavenumber_cm⁻¹": 288, "quartiles_cm⁻¹": [180, 220, 330]}, {"axis": "0.65 -0.33 -0.68", "force_constant_eV/Å²": 4.99, "own_wavenumber_cm⁻¹": 267, "quartiles_cm⁻¹": [120, 220, 320]}]}], "bonds_by_method_with_72_sites_and_one_k_point_Å": {"H#2–O#3": {"r²SCAN": 0.972, "HSE06": 0.968, "PBEsol": 0.991, "RPBE": 0.977}, "H#2···O#6": {"r²SCAN": 2.091, "HSE06": 2.082, "PBEsol": 1.96, "RPBE": 2.06}, "F#1–Si#4": {"r²SCAN": 1.616, "HSE06": 1.614, "PBEsol": 1.638, "RPBE": 1.633}}, "host_crystal": {"primitive_cell_Å": ["4.9192 0.0000 0.0000", "-2.4596 4.2602 0.0000", "0.0000 0.0000 5.4160"], "supercell_matrices": {"144 sites": [[-2, 1, 0], [-2, -3, 0], [2, 1, 2]], "72 sites": [[-1, -2, -1], [1, 2, -1], [2, 0, -1]]}}, "run_times": ["r²SCAN relaxation, force constants and local modes, in VASP, in the small cell (74 atoms): 5,785 s on 16 vCPUs (AMD EPYC).", "r²SCAN relaxation, force constants and local modes, in VASP, in the main cell (146 atoms): 6,179 s on 32 vCPUs (AMD EPYC).", "r²SCAN relaxation and displacements, in VASP, in the small cell (74 atoms): 1,791 s on 16 vCPUs (AMD EPYC).", "HSE06 relaxation and displacements, in VASP, in the small cell (74 atoms): 4,011 s on 16 vCPUs (AMD EPYC).", "PBEsol relaxation and displacements, in VASP, in the small cell (74 atoms): 730 s on 16 vCPUs (AMD EPYC).", "RPBE relaxation and displacements, in VASP, in the small cell (74 atoms): 777 s on 16 vCPUs (AMD EPYC).", "r²SCAN single point at another spin, in VASP, in the small cell (74 atoms): 196 s on 16 vCPUs (AMD EPYC)."]}